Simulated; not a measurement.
{"formula": "Ti5Sn3N", "space_group": "P6_3/mcm", "property": "orbital make-up of the electronic states", "method": {"name": "r²SCAN, with Löwdin's projections of the states", "program": "our DFT code", "known_error": "In our tests on 61 crystals, our DFT code and VASP agreed within 0.05 eV on a centre and 1 point on a share nine times in ten, but another choice of orbitals often changes a share by 10 to 60% of itself, and typically moves a centre by 0.1 eV, or by 0.3 for an early metal's d and 0.7 for a metal's p."}, "notes": ["Our DFT code projects the states on free atoms' orbitals, made orthogonal by Löwdin's method, and our own script averages over energy, so counts and shares are approximate.", "A shell's centre is the mean energy of the middle 80% of its filled states, over all its element's atoms, and its marks are the means around their 10% and 90% points. Its count includes its share of the bonds, so a formally empty shell has one too.", "What a shell has below the lowest energy that is counted, as in the 2s bands of N, O and F, is left out, so its count can be short.", "Energies are from the Fermi level, and states are counted down to −12 eV, or −17 for Sn 5s. A shell may have gaps between its marks, so its centre is a mean and needn't be a level. Weight in a distant band can pull a mark far out, and the centre too.", "Densities of states are of both spins, and are converged to about 5%, except beside narrow peaks and in dips. Those at the Fermi level are averaged over about 0.1 eV, so beside a steep edge they take in its tail.", "The rest of the states lies in shells that aren't named, such as most elements' outer s, or in no orbital, as between the atoms. Most metals' empty p shells aren't projected on, so their neighbours' counts and shares take in part of that weight.", "These states are calculated without spin–orbit coupling, which would split Sn 5p."], "caution": "The crystal's structure or ground state is in some doubt; see the notes after the results.", "values": {"filled_shells": {"Ti 3d": {"electrons_per_atom": 2.9, "centre_eV": -1.8, "lower_mark_eV": -5.3, "upper_mark_eV": -0.2}, "Sn 5s": {"electrons_per_atom": 1.4, "centre_eV": -8.12, "lower_mark_eV": -9.8, "upper_mark_eV": -4.5}, "Sn 5p": {"electrons_per_atom": 3.1, "centre_eV": -3.06, "lower_mark_eV": -6.1, "upper_mark_eV": -1.3}, "N 2p": {"electrons_per_atom": 4.1, "centre_eV": -5.0, "lower_mark_eV": -6.3, "upper_mark_eV": -3.3}}, "states_at_the_fermi_level_per_eV_per_atom": 0.7, "mean_states_per_eV_per_atom_in_ranges_from_the_fermi_level": {"−1.5 to 0 eV": 0.7, "−0.3 to 0 eV": 0.72, "0 to 0.3 eV": 0.57, "0 to 1.5 eV": 0.86}, "shares_at_the_fermi_level_percent": {"Ti 3d": 88, "Sn 5p": 5, "N 2p": 2, "the rest": 4}, "states_at_the_fermi_level_per_eV_per_atom_of_its_element": {"Ti 3d": 1.11, "Sn 5s": 0.007, "Sn 5p": 0.11, "N 2p": 0.11}}, "structure": {"cell": {"a": 8.016, "c": 5.411}, "sites": [["Ti", "4d", "1/3", "2/3", 0], ["Ti", "6g", 0.2103, 0, 0.25], ["Sn", "6g", 0.5946, 0, 0.25], ["N", "2b", 0, 0, 0]], "relaxed_in": "r²SCAN", "starting_structure": "a guess, made by putting other elements into a known structure and scaling its cell"}, "ground_state": {"method": "r²SCAN", "program": "our DFT code", "energy_above_hull_meV_per_atom": 23, "magnetic_order": "none", "kind_of_order_is_decided_in_this_method": false}, "notes_on_the_results": {"notes": ["Within 1.5 eV of the Fermi level the density of states, per eV and atom and averaged over about 0.1 eV, is highest (1.37) at the upper end of that range. Within 1.5 eV of the Fermi level it is lowest (0.39) at the lower end of that range.", "The remaining notes are on the crystal's structure and ground state.", "The magnetic order is undecided, since the lowest states are too close to rank with confidence."]}, "run_times": {"this_property": ["Our DFT code, r²SCAN single point with density of states (18 atoms, 175 k-points, 1,200-point k-mesh for the density of states): 48 s on 16 vCPUs (Intel Xeon)."]}}